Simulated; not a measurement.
{"material": "P-4m2 CdZnTe₂(001) [zincblende (100)] on I4/mmm Sr₃Ti₂O₇(001)", "family": "junctions of semiconductors and insulators", "design": {"substrate": "Sr3Ti2O7", "film": "CdZnTe2", "fit": 1}, "method": "One abrupt interface between two stoichiometric slabs in vacuum, at 0 K, with the film strained to the substrate. Indices are on the axes of each space group's standard setting. Each crystal was relaxed beforehand in r²SCAN+rVV10 in VASP. The learned potential PET-MAD ranked its faces and endings, and with D3 chose the arrangement, and but for magnetic metals and some other magnets set the film's thinning and inner displacements and each slab's far face, which DFT holds as they are. r²SCAN+rVV10 in our DFT code (PAW, 480 eV, dipole correction) relaxed up to 6 Å on each side of the interface, and the same atoms of each slab alone, for up to three pairs of endings. The values are those of the pair with the highest work of separation less the cost of its two cuts, which is the potential's less what the bare slabs gain in DFT. Band edges are those of the unstrained bulk crystals in HSE06, plus any spin–orbit shift from r²SCAN in VASP, lined up by the atoms' potentials in each slab's middle, and followed to the interface along any field there.", "check_against_measurements": {"summary": "The valence offsets were compared with published measurements on 103 pairs, whatever face was measured, and the conduction offsets on 40, many of them derived from measured gaps. They were 0.91 and 0.93 eV off (root mean square). Half of the valence offsets were within 0.38 eV, but 19 missed by over 1 eV, and the worst by 3.9 eV. Sorted afterwards, those with a face that is said to be made neutral by a partly filled plane, or with a warning of a field, did no better than predicting no change, and those with a gap of over 6 eV were about 1.2 eV off. The work and the dipole are unchecked. About a fifth of the library was added after this comparison: most of its magnets, ordered alloys and semimetals, every crystal of over 24 atoms, and those with Pr, Nd or a noble gas.", "properties": {"valence offset": {"bar": "missed, with a mean error in a change of 0.92 eV, against a bar of 0.35 and 1.76 for predicting no change", "least_change_taken_as_resolved": "0.95 eV"}, "conduction offset": {"bar": "missed, with a mean error in a change of 0.70 eV, against a bar of 0.35 and 1.42 for predicting no change", "least_change_taken_as_resolved": "0.95 eV"}}}, "warnings": ["Under this face, CdZnTe₂'s ordered cell has planes with unlike shares of Cd and Zn, where a random alloy's are alike. So its bare levels and the values belong to this ordering and ending, and needn't be the alloy's.", "CdZnTe₂ is a small ordered cell, which stands for a crystal whose mixed atoms are usually disordered. Its gap and band edges may differ from a random one's by a few tenths of an eV.", "Nothing tests how far the two crystals would react in time, or whether this interface could be grown. Other faces, endings or oxygen contents can give very different values."], "caution": "Some of these results are doubtful; see the notes after them.", "substrate": {"formula": "Sr3Ti2O7", "space_group": "I4/mmm", "lattice_lengths_A": [3.896, 3.896, 20.329], "face": "(001)", "cells_in_the_ending": 1, "outer_planes_before_relaxing": "SrO, TiO₂ at 2.0 Å", "on_the_relaxed_bare_face": "each element's outermost atom lies at a depth of 0.0 Å for O, 0.2 Å for Sr and 1.9 Å for Ti", "hse06_gap_eV": 3.45, "r2scan_rvv10_gap_without_spin_orbit_coupling_eV": 2.35, "spin_orbit_coupling_included": true, "bare_ionisation_energy_eV": 4.75, "bare_electron_affinity_eV": 1.3}, "film": {"formula": "CdZnTe2", "space_group": "P-4m2", "lattice_lengths_A": [4.431, 4.431, 6.381], "face": "(001)", "cells_in_the_ending": 2, "outer_planes_before_relaxing": "Zn, Te₂ at 1.5 Å", "on_the_relaxed_bare_face": "each element's outermost atom lies at a depth of 0.0 Å for Zn, 0.0 Å for Te and 1.8 Å for Cd", "note": "The lattice lengths are the unstrained crystal's, and the bare levels the strained film's.", "hse06_gap_eV": 1.53, "r2scan_rvv10_gap_without_spin_orbit_coupling_eV": 1.36, "spin_orbit_coupling_included": true, "bare_ionisation_energy_eV": 5.16, "bare_electron_affinity_eV": 3.63}, "fit": "4 cells of CdZnTe₂(001) on 5 of Sr₃Ti₂O₇(001), with [010] along [2-10], in 75.9 Å² and 184 atoms; the film is strained by −1.7% and −1.7% in the plane and +2.0% along its normal", "values": {"valence_offset_eV": 2.12, "conduction_offset_eV": 0.2, "work_of_separation_J_per_m2": 0.76, "shortest_distance_across_A": 1.92, "interface_dipole_eV": 2.52, "alignment": "staggered (type II), with the lower conduction edge in Sr₃Ti₂O₇ and the higher valence edge in CdZnTe₂"}, "standard_errors": {}, "definitions": {"valence_offset_eV": "The film's valence edge less the substrate's.", "conduction_offset_eV": "The film's conduction edge less the substrate's.", "work_of_separation_J_per_m2": "The energy to part the interface into two relaxed slabs, with the film still strained.", "shortest_distance_across_A": "The shortest distance between an atom of the substrate and one of the film.", "interface_dipole_eV": "How far joining raises the film's levels against the substrate's, from where a common vacuum level puts them."}, "search": ["the learned potential PET-MAD, with D3's dispersion, relaxed 32 placings, and has a work of separation of 0.77 J/m² for this one", "Sr₃Ti₂O₇ ends, before relaxing and in one cell of its face, in SrO, TiO₂ at 2.0 Å", "CdZnTe₂(001) is made neutral by a partly filled outer plane, and ends, before relaxing and in 2 cells of its face, in Zn, Te₂ at 1.5 Å", "CdZnTe₂'s indices are on its ordered cell's axes, and its (001) is the (100) face of its parent zincblende"], "other_endings": [], "bonding": "shortest distance across 1.92 Å (Zn–O, the film's atom first); contacts within 1.17 times their covalent radii and 0.7 Å of both atoms' shortest: Zn–O 2.6 per nm² at 1.92 Å, Te–Sr 7.9 per nm² at 3.29–3.69 Å", "structure": {"cell_A": [[3.896, 7.792, 0.0], [-7.792, 3.896, 0.0], [0.0, 0.0, 57.6]], "symbols": "O Sr Ti O O Sr O O O Ti Sr O O Sr Ti O O Sr O O O Ti Sr O O Sr Ti O O Sr O O O Ti Sr O O Sr Ti O O Sr O O O Ti Sr O O Sr Ti O O Sr O O O Ti Sr O O Sr Ti O O Sr O O O Ti Sr O O Sr Ti O O Sr O O O Ti Sr O O Sr Ti O O Sr O O O Ti Sr O O Sr Ti O O Sr O O O Ti Sr O O Sr Ti O O Sr O O O Ti Sr O Zn Te Te Cd Cd Te Te Zn Zn Te Te Cd Cd Te Te Zn Zn Te Te Cd Cd Te Te Zn Zn Te Te Cd Cd Te Te Zn Zn Te Te Cd Cd Te Te Zn Zn Te Te Cd Cd Te Te Zn Zn Te Te Cd Cd Te Te Zn Zn Te Te Cd Cd Te Te Zn", "substrate_atoms": 120, "positions_from_the_learned_potential_A": [[-0.0, 7.79, 6.78], [-1.94, 5.85, 6.98], [-3.89, 3.9, 8.68], [-0.0, 5.84, 8.72], [-1.95, 7.79, 8.72], [-1.94, 5.85, 10.71], [-3.9, 3.89, 10.69], [-3.9, 5.84, 12.63], [-1.95, 3.9, 12.63], [-3.9, 3.9, 12.66], [-1.95, 5.84, 14.43], [-3.9, 3.9, 14.62], [-1.95, 5.84, 16.9], [-3.9, 3.9, 17.09], [-1.95, 5.84, 18.86], [-1.95, 7.79, 18.89], [-0.0, 5.84, 18.89], [-3.93, 3.91, 20.84], [-1.9, 5.82, 20.81], [-1.95, 3.88, 22.86], [-3.89, 5.84, 22.71], [-1.96, 5.84, 22.83], [-3.95, 3.95, 24.6], [-1.99, 5.96, 24.66], [-3.9, 3.89, 6.78], [-1.94, 9.74, 6.98], [-3.89, 7.79, 8.68], [-0.0, 9.74, 8.72], [-5.85, 3.89, 8.72], [-1.94, 9.74, 10.71], [-3.9, 7.79, 10.69], [-3.9, 9.74, 12.63], [-1.95, 7.79, 12.63], [-3.9, 7.79, 12.66], [-1.95, 9.74, 14.43], [-3.9, 7.79, 14.62], [-1.95, 9.74, 16.9], [-3.9, 7.79, 17.09], [-1.95, 9.74, 18.86], [-5.84, 3.9, 18.89], [-0.0, 9.74, 18.89], [-3.88, 7.78, 20.83], [-1.95, 9.74, 20.8], [-1.94, 7.8, 22.71], [-3.92, 9.74, 22.83], [-1.96, 9.74, 22.85], [-3.83, 7.73, 24.63], [-1.95, 9.74, 24.69], [-3.9, 7.79, 6.78], [-5.84, 5.85, 6.98], [-7.79, 3.9, 8.68], [-3.9, 5.84, 8.72], [1.95, 3.89, 8.72], [-5.84, 5.85, 10.71], [3.89, 7.79, 10.69], [0.0, 1.95, 12.63], [-5.84, 3.9, 12.63], [0.0, 0.0, 12.66], [-5.84, 5.84, 14.43], [-7.79, 3.9, 14.62], [-5.84, 5.84, 16.9], [0.0, 0.0, 17.09], [-5.84, 5.84, 18.86], [1.95, 3.9, 18.89], [-3.9, 5.84, 18.89], [-7.75, 3.89, 20.84], [-5.88, 5.88, 20.81], [-5.85, 3.89, 22.71], [-0.02, 1.97, 22.86], [-5.85, 5.86, 22.84], [-7.75, 3.93, 24.6], [-5.76, 5.71, 24.66], [3.89, 7.79, 6.78], [1.96, 5.85, 6.98], [0.01, 3.9, 8.68], [-3.9, 9.74, 8.72], [1.95, 7.79, 8.72], [1.95, 5.85, 10.71], [-0.0, 3.89, 10.69], [0.0, 5.84, 12.63], [-5.84, 7.79, 12.63], [0.0, 3.9, 12.66], [1.95, 5.84, 14.43], [0.0, 3.9, 14.62], [1.95, 5.84, 16.9], [0.0, 3.9, 17.09], [1.95, 5.84, 18.86], [1.95, 7.79, 18.89], [-3.9, 9.74, 18.89], [-0.0, 3.9, 20.85], [1.95, 5.85, 20.89], [-5.83, 7.81, 22.86], [0.02, 5.83, 22.83], [1.95, 5.84, 22.79], [-0.04, 3.91, 24.69], [1.92, 5.83, 24.93], [-0.0, 3.89, 6.78], [-1.94, 1.95, 6.98], [0.01, 7.79, 8.68], [-0.0, 1.95, 8.72], [-1.95, 3.89, 8.72], [-1.94, 1.95, 10.71], [-0.0, 7.79, 10.69], [-3.9, 1.95, 12.63], [1.95, 7.79, 12.63], [0.0, 7.79, 12.66], [-1.95, 1.95, 14.43], [0.0, 7.79, 14.62], [-1.95, 1.95, 16.9], [0.0, 7.79, 17.09], [-1.95, 1.95, 18.86], [-1.95, 3.9, 18.89], [-0.0, 1.95, 18.89], [-0.05, 7.79, 20.83], [-1.94, 1.93, 20.89], [1.95, 7.79, 22.89], [-3.87, 1.95, 22.82], [-1.97, 1.95, 22.78], [-0.05, 7.77, 24.58], [-1.95, 1.96, 24.94], [-1.09, 6.84, 50.82], [1.1, 5.74, 50.82], [-1.32, 2.09, 50.81], [-2.05, 9.76, 49.0], [1.85, 7.81, 49.0], [-4.0, 10.73, 47.22], [-0.11, 8.77, 47.23], [-1.08, 6.83, 45.74], [-4.98, 8.78, 45.74], [0.87, 5.86, 44.25], [-1.08, 1.96, 44.25], [-2.05, 9.75, 42.49], [1.84, 7.8, 42.49], [-4.0, 10.73, 40.73], [-0.11, 8.78, 40.73], [-1.08, 6.83, 39.24], [-4.98, 8.78, 39.24], [0.87, 5.86, 37.74], [-1.08, 1.96, 37.74], [-2.05, 9.75, 35.98], [1.84, 7.8, 35.98], [-4.0, 10.73, 34.22], [-0.11, 8.78, 34.22], [-1.08, 6.83, 32.73], [-4.98, 8.78, 32.73], [0.84, 5.8, 31.29], [-1.07, 1.99, 31.29], [-2.06, 9.77, 29.44], [1.79, 7.81, 29.64], [-3.88, 11.26, 27.85], [-0.27, 8.31, 27.79], [2.32, 5.66, 26.8], [-6.93, 4.89, 50.82], [-4.74, 3.8, 50.82], [-3.27, 7.93, 50.81], [-0.1, 3.92, 49.0], [-4.0, 5.86, 49.0], [-2.05, 4.89, 47.22], [-5.95, 6.82, 47.23], [-6.92, 4.88, 45.74], [-3.03, 2.93, 45.74], [-4.98, 3.91, 44.25], [-3.03, 7.8, 44.25], [-0.11, 3.91, 42.49], [-4.0, 5.86, 42.49], [-2.05, 4.88, 40.73], [-5.95, 6.83, 40.73], [-6.92, 4.88, 39.24], [-3.03, 2.93, 39.24], [-4.98, 3.91, 37.74], [-3.03, 7.8, 37.74], [-0.11, 3.91, 35.98], [-4.0, 5.86, 35.98], [-2.05, 4.88, 34.22], [-5.95, 6.83, 34.22], [-6.92, 4.88, 32.73], [-3.03, 2.93, 32.73], [-4.96, 3.94, 31.21], [-3.03, 7.79, 31.2], [-0.07, 3.88, 29.47], [-3.96, 5.84, 29.35], [-2.07, 4.57, 27.62], [-5.86, 7.12, 27.61], [-2.41, 2.12, 26.8]], "relaxed_positions_A": [[-0.0, 7.79, 6.78], [-1.94, 5.85, 6.98], [-3.89, 3.9, 8.68], [-0.0, 5.84, 8.72], [-1.95, 7.79, 8.72], [-1.94, 5.85, 10.71], [-3.9, 3.89, 10.69], [-3.9, 5.84, 12.63], [-1.95, 3.9, 12.63], [-3.9, 3.9, 12.66], [-1.95, 5.84, 14.43], [-3.9, 3.9, 14.62], [-1.95, 5.84, 16.9], [-3.9, 3.9, 17.09], [-1.95, 5.84, 18.86], [-1.95, 7.79, 18.89], [0.0, 5.84, 18.89], [-3.93, 3.91, 20.84], [-1.91, 5.81, 20.81], [-1.95, 3.88, 22.86], [-3.9, 5.85, 22.7], [-1.96, 5.84, 22.83], [-3.96, 3.94, 24.61], [-2.01, 5.96, 24.66], [-3.9, 3.89, 6.78], [-1.94, 9.74, 6.98], [-3.89, 7.79, 8.68], [-0.0, 9.74, 8.72], [-5.85, 3.89, 8.72], [-1.94, 9.74, 10.71], [-3.9, 7.79, 10.69], [-3.9, 9.74, 12.63], [-1.95, 7.79, 12.63], [-3.9, 7.79, 12.66], [-1.95, 9.74, 14.43], [-3.9, 7.79, 14.62], [-1.95, 9.74, 16.9], [-3.9, 7.79, 17.09], [-1.95, 9.74, 18.86], [-5.84, 3.9, 18.89], [0.0, 9.74, 18.89], [-3.87, 7.78, 20.84], [-1.95, 9.74, 20.8], [-1.94, 7.8, 22.71], [-3.92, 9.73, 22.83], [-1.96, 9.74, 22.85], [-3.84, 7.73, 24.62], [-1.95, 9.74, 24.69], [-3.9, 7.79, 6.78], [-5.84, 5.85, 6.98], [-7.79, 3.9, 8.68], [-3.9, 5.84, 8.72], [1.95, 3.89, 8.72], [-5.84, 5.85, 10.71], [3.89, 7.79, 10.69], [0.0, 1.95, 12.63], [-5.84, 3.9, 12.63], [0.0, 0.0, 12.66], [-5.84, 5.84, 14.43], [-7.79, 3.9, 14.62], [-5.84, 5.84, 16.9], [0.0, 0.0, 17.09], [-5.84, 5.84, 18.86], [1.95, 3.9, 18.89], [-3.9, 5.84, 18.89], [-7.75, 3.89, 20.84], [-5.89, 5.88, 20.81], [-5.86, 3.89, 22.71], [-0.02, 1.97, 22.85], [-5.85, 5.85, 22.84], [-7.76, 3.92, 24.6], [-5.76, 5.72, 24.66], [3.89, 7.79, 6.78], [1.96, 5.85, 6.98], [0.01, 3.9, 8.68], [-3.9, 9.74, 8.72], [1.95, 7.79, 8.72], [1.95, 5.85, 10.71], [-0.0, 3.89, 10.69], [0.0, 5.84, 12.63], [-5.84, 7.79, 12.63], [0.0, 3.9, 12.66], [1.95, 5.84, 14.43], [0.0, 3.9, 14.62], [1.95, 5.84, 16.9], [0.0, 3.9, 17.09], [1.95, 5.84, 18.86], [1.95, 7.79, 18.89], [-3.9, 9.74, 18.89], [-0.0, 3.9, 20.85], [1.94, 5.86, 20.88], [-5.84, 7.81, 22.86], [0.02, 5.83, 22.83], [1.95, 5.84, 22.78], [-0.02, 3.91, 24.69], [1.91, 5.84, 24.94], [-0.0, 3.89, 6.78], [-1.94, 1.95, 6.98], [0.01, 7.79, 8.68], [-0.0, 1.95, 8.72], [-1.95, 3.89, 8.72], [-1.94, 1.95, 10.71], [-0.0, 7.79, 10.69], [-3.9, 1.95, 12.63], [1.95, 7.79, 12.63], [0.0, 7.79, 12.66], [-1.95, 1.95, 14.43], [0.0, 7.79, 14.62], [-1.95, 1.95, 16.9], [0.0, 7.79, 17.09], [-1.95, 1.95, 18.86], [-1.95, 3.9, 18.89], [0.0, 1.95, 18.89], [-0.05, 7.79, 20.84], [-1.94, 1.93, 20.89], [1.95, 7.79, 22.89], [-3.88, 1.95, 22.82], [-1.96, 1.95, 22.78], [-0.04, 7.77, 24.59], [-1.94, 1.95, 24.95], [-1.08, 6.84, 50.86], [1.11, 5.75, 50.85], [-1.31, 2.09, 50.84], [-2.04, 9.76, 49.03], [1.86, 7.81, 49.04], [-3.99, 10.74, 47.26], [-0.1, 8.77, 47.26], [-1.07, 6.83, 45.78], [-4.96, 8.78, 45.78], [0.88, 5.86, 44.29], [-1.07, 1.96, 44.29], [-2.04, 9.75, 42.52], [1.85, 7.81, 42.52], [-3.99, 10.73, 40.76], [-0.09, 8.78, 40.76], [-1.07, 6.83, 39.27], [-4.96, 8.78, 39.27], [0.88, 5.86, 37.78], [-1.07, 1.96, 37.78], [-2.04, 9.75, 36.02], [1.85, 7.81, 36.02], [-3.99, 10.73, 34.25], [-0.09, 8.78, 34.25], [-1.07, 6.83, 32.76], [-4.96, 8.78, 32.76], [0.86, 5.81, 31.31], [-1.05, 2.0, 31.31], [-2.04, 9.77, 29.48], [1.82, 7.81, 29.67], [-3.85, 11.24, 27.86], [-0.25, 8.31, 27.83], [2.32, 5.66, 26.81], [-6.92, 4.89, 50.86], [-4.73, 3.8, 50.85], [-3.26, 7.93, 50.84], [-0.09, 3.92, 49.03], [-3.99, 5.86, 49.04], [-2.04, 4.89, 47.26], [-5.94, 6.83, 47.26], [-6.91, 4.88, 45.78], [-3.02, 2.94, 45.78], [-4.96, 3.91, 44.29], [-3.02, 7.81, 44.29], [-0.09, 3.91, 42.52], [-3.99, 5.86, 42.52], [-2.04, 4.88, 40.76], [-5.94, 6.83, 40.76], [-6.91, 4.88, 39.27], [-3.02, 2.94, 39.27], [-4.96, 3.91, 37.78], [-3.02, 7.81, 37.78], [-0.09, 3.91, 36.02], [-3.99, 5.86, 36.02], [-2.04, 4.88, 34.25], [-5.94, 6.83, 34.25], [-6.91, 4.88, 32.76], [-3.02, 2.94, 32.76], [-4.95, 3.94, 31.23], [-3.02, 7.79, 31.22], [-0.07, 3.89, 29.5], [-3.96, 5.84, 29.38], [-2.06, 4.59, 27.64], [-5.87, 7.11, 27.64], [-2.39, 2.13, 26.81]], "largest_force_eV_per_A": 0.018}, "notes_on_the_results": {"known_limit": "Our DFT code often warns that a k-mesh, which is shifted off Γ, lacks the crystal's symmetry. For 107 bulk crystals with that warning, the HSE06 gaps were within 0.1 eV of VASP's. Its effect on the slabs is untested. ", "warnings": ["CdZnTe₂'s bare levels, and so the dipole, are those of its partly filled plane, and may be far from a real surface's. So may the line-up, where the crystals hardly bond.", "Alone, the slab of CdZnTe₂ has rearranged, moving an atom of Zn by 1.4 Å. Its bare levels are that slab's, and the work is measured against it."]}, "run_times": ["structure search with the learned potential PET-MAD and D3 (184 atoms): 259 s on 16 vCPUs (AMD EPYC).", "r²SCAN+rVV10 potentials and edges of a bulk crystal in our DFT code, 2 runs (4 to 12 atoms): 5 to 9 s each on 16 vCPUs (AMD EPYC).", "HSE06 band edges of a bulk crystal in our DFT code, 2 runs (4 to 12 atoms): 8 to 14 s each on 16 vCPUs (AMD EPYC).", "r²SCAN+rVV10 relaxation of a slab in our DFT code, 3 runs (64 to 184 atoms): 78 to 301 s each on 16 vCPUs (AMD EPYC, Intel Xeon).", "r²SCAN+rVV10 single point of a slab in our DFT code (184 atoms): 322 s on 60 vCPUs (Intel Xeon).", "r²SCAN+rVV10 single point of a slab in our DFT code, 2 runs (64 to 120 atoms): 83 to 137 s each on 16 vCPUs (AMD EPYC)."]}